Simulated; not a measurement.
{"film": "amorphous In–Ga oxide (In:Ga = 1:1)", "defect": "one Cl in place of an O", "series": "Cl atoms in place of O in amorphous In–Ga oxide (In:Ga = 1:1), from site to site", "method": "Plane-wave PAW DFT in our DFT code, at the one k-point (¼, ¼, ¼) and at the film's own fixed lattice. r²SCAN found the structures, with the middle of a smooth cutoff at 330 eV in the searches and then at 540 eV. HSE06, DD-PBE0 and HISS are single points at those structures, at 510 eV. DD-PBE0 has 1/ε∞ = 0.275 of exact exchange, by the film's calculated ε∞, and HISS is a double range-separated hybrid. An even number of electrons was relaxed without spin, and then tested for a lower magnetic state in r²SCAN, but not in the hybrids. \"HSE06, relaxed\" is no single point, but has each structure converged again in HSE06. At each charge DFT relaxed starting structures about the site. Where a first round of those gave a form of the wanted sort, with an even number of electrons, a learned potential proposed more. The lowest form of that sort was taken, which needn't be the lowest in the cell. Where hops were searched, it then settled, step by step, into any lower minimum that it reaches with its charge kept, either over less than 0.2 eV or, if that minimum is no hop away, by a way no higher than its lowest hop. The film wasn't annealed about it. At +1 it's the ion Cl⁻ at the chosen O's site, or within 2.5 Å of it. At −1, r²SCAN searched for a form that traps two further electrons on metals, of which one lies within 4.2 Å of that site or of the ion. Where there is none, or the level (+1/−1) lies over the conduction edge, it's a shallow donor as far as this search shows, and any such trap is at most metastable. Its starts had the ion at or beside its site, so that form and level are for an ion that has had no time to diffuse away. Parting into a neutral vacancy and a distant ion is often lower, and is estimated apart, where both were calculated. That adds the vacancy's formation energy to that of the added ion that is its cell's lowest in r²SCAN, with no interaction or barrier. Charge 0 wasn't searched, since all three traps of one electron that we tested gave it to the band in a larger cell. A hop moves the defect by over 1.5 Å, or changes which anions are bonded to each other. It keeps its charge all the way, and in r²SCAN has a barrier back of at least 0.15 eV. Ways on which the charge leaves for a band weren't aimed at, and don't count. A move of under 2.5 Å counts only if the ion both loses a metal and gains one. Changing places with an O was hardly searched. A hop may only cross the void that it's in, and leaving that can take several times as much, so the lowest doesn't show how mobile it is. Its hops were aimed at places between the film's atoms. Most leave its own site vacant, though an O may move in. Those by way of a second vacancy, which may be far lower, weren't searched. A hop's barrier is r²SCAN's highest saddle over the start, with no zero-point energy or correction for images. Where it has several, those within 0.1 eV of that one were tested too, and some lower ones, as where its prefactor is large. Its rate adds the waiting time over any of them that lengthens the wait by a quarter or more in some method. An untested one may still be the slowest. A rate is along that one way, and counts no time in any minimum but the start. A hop's end may fall further. A single hop may be undone, so these aren't the activation energies of diffusion. Climbing-image nudged elastic bands (NEBs) ran towards the likeliest neighbouring minima. A saddle was sought at each hump, and any that converged was relaxed down both sides, until saddles, or NEBs with no hump, joined the two ends, or a few rounds had run. The lowest hops found are given, with each sort of end in turn. Rates are from harmonic transition-state theory with quantum modes and no thermal expansion, times Skodje and Truhlar's tunnelling factor for a parabolic barrier. A prefactor is one saddle's rate divided by exp(−barrier/kT), so it includes the zero-point energy, which the barrier leaves out. Every method's rate has r²SCAN's prefactor, in which any other mode within 15 cm⁻¹ of zero counts as 15. The modes are the whole cell's, at the lower cutoff. Structures and charges are r²SCAN's. A way that was still unjoined after a few rounds of NEBs was dropped, unless those put it under every joined hop, in which case more were run. In, Ga and Zn count as bonded to O, F or N within 2.65, 2.35 and 2.5 Å, and to Cl within 0.35 more. Two anions are bonded within 2.1 Å, or 2.3 with Cl. A metal's count of O leaves out an added O₂. Its bond to O is broken or made if it passes that length by 0.15 Å on both sides.", "film's_making": "The film is modelled by 8 cubic, periodic and stoichiometric cells of 180 atoms, with no surface and no hydrogen of their own. A learned potential cooled each from a melt, at 10 K/ps from 1,900 to 700 K, at no pressure. r²SCAN relaxed the cells to zero pressure, though a cube keeps a shear stress of about 1 GPa, and aged them: it put a vacancy (neutral, and +2) or a proton at each O, or a hydride beside each metal atom, relaxed, undid that and relaxed again, and kept any form that was over 0.04 eV lower with no O–O or metal–metal bond. A wider search can still find lower ones. A sputtered or ALD film isn't made so, and its structure may differ.", "known_errors": "At 14 sites of seven such defects in two compositions, r²SCAN's search was repeated with about twice the starts and paths. Two, of F and Cl in an O's place, found lower starts and hadn't ended. Of the others' 14 lowest barriers, eight stayed within 0.05 eV, and six fell, by 3 to 23%, so a lower hop is often missed. Converged again in cells four times as large, in r²SCAN at the lower cutoff, 13 barriers moved by 0.06 eV (root mean square; 4% of their mean), and one of them by about 20%. Another, which moves 26 atoms, didn't converge there. At the same structures, 94 r²SCAN barriers, none of them O₂'s, differed in VASP by 0.05 eV (root mean square; 4% of their mean), and the oxide ion's by 9%. Against the RPA at the same structures, 131 barriers of F, Cl, N₂ and the oxide ion differed by 8% in r²SCAN, 4% in HSE06, 5% in DD-PBE0 and 14% in HISS (root mean squares, over their mean of 1.3 eV). These defects' prefactors weren't tested, and nor was the harmonic approximation.", "lab_check": "We know of no measured barrier or rate that is surely this defect's, so these values are unchecked.", "cell": {"atoms": "In36 Ga36 O108", "side_Å": 13.2, "film's_density_g/cm³": 6.02}, "site": "cell 3, site 111 (InGa2), an O that was chosen at random, apart from its cell's others", "charges": [{"charge": "+1", "start": {"it_is": "a chloride ion", "its_anions": [{"atom": "Cl", "its_metals_(and_how_many_O_each_has)": "Ga at 2.25 Å (3 O), In at 2.61 Å (5 O)", "Bader_charge_e": -0.65}]}, "search": "18 relaxations at neighbouring places, 9 NEBs and 6 saddles, some of which may be the same", "hops": [{"hop": "Cl moves to another place", "its_move_Å": 2.65, "its_metals": {"kept": "Ga", "lost": "In", "gained": "In"}, "from_its_site_at_the_start_and_the_end_Å": [0.6, 2.4], "an_O_ends_within_1_Å_of_where_it_was": false, "saddles_on_the_way": 3, "film's_change": {"furthest_move": "O by 2.70 Å", "move_over_0.5_Å": "11 O, 1 Cl and 4 Ga", "bonds_broken": "1 In–O and 5 Ga–O", "bonds_made": "2 In–O and 3 Ga–O"}, "saddle": {"its_unstable_mode_moves_most": "Cl", "its_anions": [{"atom": "Cl", "its_metals_(and_how_many_O_each_has)": "Ga at 2.24 Å (3 O), In at 2.91 Å (5 O)", "Bader_charge_e": -0.64}], "atoms_within_3.5_Å_of_the_moving_Cl_xyz": "Cl 0.00 0.00 0.00; Ga -0.07 -1.86 1.25; O -0.36 1.21 -2.48; O -0.90 -0.20 2.72; In -0.71 1.79 2.18; Ga 1.05 2.13 -1.77; O 0.49 -2.97 -0.08; O -2.36 1.77 0.83; O 2.60 1.17 -1.20; O 1.30 -1.79 2.39; In 2.88 -0.85 -1.68", "imaginary_wavenumber_cm⁻¹": 75}, "end": {"it_is": "a chloride ion", "its_anions": [{"atom": "Cl", "its_metals_(and_how_many_O_each_has)": "Ga at 2.22 Å (3 O), In at 2.89 Å (5 O)", "Bader_charge_e": -0.63}]}, "end_over_the_start_eV": {"r²SCAN": 1.38, "HSE06": 1.46, "DD-PBE0": 1.44, "HISS": 1.49, "HSE06, relaxed": 1.44}, "barrier_eV": {"r²SCAN": 1.89, "HSE06": 1.95, "DD-PBE0": 1.93, "HISS": 1.93, "HSE06, relaxed": 1.95}, "barrier's_range_across_methods": {"eV": 0.06, "percent_of_their_mean": 3}, "zero-point_change_eV": 0.01, "rates": {"100 °C": {"prefactor_THz": 44.0, "log10_of_the_rate_per_second": {"r²SCAN": -11.9, "HSE06": -12.6, "DD-PBE0": -12.4, "HISS": -12.4, "HSE06, relaxed": -12.7}, "range_in_decades": 0.8}, "250 °C": {"prefactor_THz": 52.0, "log10_of_the_rate_per_second": {"r²SCAN": -4.5, "HSE06": -5.0, "DD-PBE0": -4.9, "HISS": -4.9, "HSE06, relaxed": -5.0}, "range_in_decades": 0.6}, "400 °C": {"prefactor_THz": 56.0, "log10_of_the_rate_per_second": {"r²SCAN": -0.4, "HSE06": -0.8, "DD-PBE0": -0.7, "HISS": -0.7, "HSE06, relaxed": -0.8}, "range_in_decades": 0.4}}, "notes": ["Much of the cell rearranges on the way, so its barrier and prefactor may depend strongly on the cell's size."]}], "barriers_of_the_other_hops_that_were_found,_in_r²SCAN_at_the_lower_cutoff_eV": [3.23]}], "note_on_the_runs": "A run of rough relaxations has up to four, with the time of all and the steps of the longest.", "run_times": ["rough r²SCAN relaxations of a search, in our DFT code, 5 runs (180 atoms): 548 to 1,630 s each on 4 vCPUs (AMD EPYC, Intel Xeon).", "rough r²SCAN bands, with their saddles and descents, in our DFT code, 9 runs (180 atoms): 329 to 3,642 s each on 4 vCPUs (AMD EPYC, Intel Xeon).", "r²SCAN saddle search and single point, in our DFT code (180 atoms): 552 s on 8 vCPUs (Intel Xeon).", "single points in HSE06, DD-PBE0, HISS, with the search for lower states, in our DFT code, 2 runs (180 atoms): 865 to 1,011 s each on 16 vCPUs (AMD EPYC).", "HSE06 saddle search and single point, in our DFT code (180 atoms): 805 s on 16 vCPUs (AMD EPYC).", "r²SCAN relaxation and single point, in our DFT code (180 atoms): 630 s on 8 vCPUs (Intel Xeon).", "HSE06 relaxation and single point, in our DFT code (180 atoms): 602 s on 16 vCPUs (AMD EPYC).", "the whole cell's rough r²SCAN force constants, by finite differences, in our DFT code, 2 runs (180 atoms): 208 to 224 s each on one H100."]}